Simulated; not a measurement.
{"property": "migration barrier, by several methods", "host": "Ge", "host_structure": "diamond-cubic", "defect": "interstitial In", "charge": 1, "unpaired_electrons": 0, "definition": "The highest point of the lowest path that was found on which the guest can travel without end in at least one direction, counted from the defect's lowest form (a form is a relaxed local minimum), at a fixed charge and spin. As for diffusion in equilibrium, the path needn't pass through that form, though a guest that starts there has to get out of it first. The guest may take a host atom's site while that atom stays beside it (within 3.3 Å for the lowest form, unless the path has a lower one, and about 4.7 Å on the way, or 0.3 Å more in the larger cell). It leaves out the energy to form the defect, and any trapping at others. That path is r²SCAN's, for travel in all three dimensions, to within about 0.05 eV. A rough first look in r²SCAN tried the charges +3 and +1. This one was taken as the lowest of those over part of the gap. It needn't be the stable one at a given Fermi level.", "in_every_method": "The structures are r²SCAN's, in fixed supercells on the host's r²SCAN lattice, and the other methods' values are at those. A method shares the doubts of those that it builds on. There is no zero-point, thermal or spin–orbit term, and the two functionals have no added dispersion term. The values are for supercells with no spin polarisation, and a state with opposite moments on two parts of the defect can be lower. A charged cell has a uniform background, and no correction, which would nearly cancel in a barrier.", "check_against_measurements": "The measured barriers were of guests and vacancies, mostly in silicon, all under 2.1 eV, and none of a halogen. RPA+ and CCSD(T) came no nearer than r²SCAN. The search can miss a lower form or path, which no later method would mend, and a measured barrier can include trapping or be along a harder direction.", "methods": [{"method": "r²SCAN", "program": "dft", "how": "Plane-wave PAW DFT, on the host's r²SCAN lattice, with the supercell fixed and all atoms free. Forms were relaxed from many starts and joined by climbing-image elastic bands, in r²SCAN at 420 eV, in 64 sites with 2×2×2 k-points. The search then went on from its low forms and hops in 216 sites with one mean-value k-point. In all it took 123 relaxations and 105 bands in r²SCAN. r²SCAN's barrier is from single points on the deciding structures, at 520 eV with 2×2×2 k-points. Those runs were made earlier, and aren't among the times below.", "known_error": "It missed 20 measured barriers in covalent semiconductors by 0.11 eV on average (at worst 0.75 too low).", "barrier_eV": 1.23}, {"method": "HSE06", "program": "dft", "how": "r²SCAN's value, plus the change from r²SCAN to HSE06 in self-consistent single points, in 64 sites at 520 eV with 2×2×2 k-points.", "known_error": "It missed 20 measured barriers in covalent semiconductors by 0.14 eV on average (at worst 0.76 too low).", "barrier_eV": 1.35}, {"method": "RPA+ on r²SCAN's orbitals", "program": "dft", "how": "r²SCAN's value, plus the change from r²SCAN to exact exchange with random-phase correlation and a local short-range correction, evaluated once on r²SCAN's orbitals. That is for the whole cell of 64 sites at 500 eV, without the cores' correlation, at the one k-point (½, ½, 0).", "known_error": "It missed 19 measured barriers in covalent semiconductors by 0.11 eV on average (at worst 0.78 too low). Another k-point moved its change by up to 0.24 eV in a test with a small gap, and by 0.03 or less in four others.", "doubts": ["Some of these results are doubtful; see the notes after them."], "barrier_eV": 1.24, "each_run_with_its_scf": ["34.4 minutes on 32 vCPUs, with 26 GiB", "33.6 minutes on 32 vCPUs, with 26 GiB"], "notes_on_the_results": {"doubts": ["r²SCAN's gap at that k-point is only 0.28 eV in one structure, and the RPA is unsure at small gaps."]}}, {"method": "RPA+ on HSE06's orbitals", "program": "dft", "how": "HSE06's value, plus the change from HSE06 to exact exchange with random-phase correlation and a local short-range correction, evaluated once on HSE06's orbitals. That is for the whole cell of 64 sites at 500 eV, without the cores' correlation, at the one k-point (½, ½, 0).", "known_error": "It missed 20 measured barriers in covalent semiconductors by 0.11 eV on average (at worst 0.77 too low). Other k-points moved its change by up to 0.05 eV in five hops in Si and Ge.", "doubts": ["Some of these results are doubtful; see the notes after them."], "barrier_eV": 1.26, "each_run_with_its_scf": ["43.7 minutes on 32 vCPUs, with 33 GiB", "42.5 minutes on 32 vCPUs, with 33 GiB"], "notes_on_the_results": {"doubts": ["The program warned of gap_may_close, as given below."]}}, {"method": "CCSD(T) embedded in RPA+", "program": "dft", "how": "The value in RPA+ on HSE06's orbitals, plus the change when coupled cluster with singles, doubles and perturbative triples replaces it for a region around the defect, in the same cell and at the same k-point. It keeps about 8 to 11 virtual natural orbitals for each occupied one, with an MP2 correction for more. The rest of the crystal stays in RPA+.", "known_error": "It missed 20 measured barriers in covalent semiconductors by 0.11 eV on average (at worst 0.73 too low). A larger region or more virtual orbitals moved it by up to 0.03 eV in five simple closed-shell hops.", "why_null": "It wasn't run, since a region of whole shells, with all the nearest neighbours of the atoms that change, would have over about 48 occupied orbitals, the limit that was set for these machines' memory.", "barrier_eV": null}], "warnings_in_those_runs": {"gap_may_close": "In an SCF for embedding: The band gap may be spurious or overestimated because this calculation uses exact exchange with too few k-points."}, "structures": {"about": "r²SCAN's places in the smaller cell, in Å, of the atoms near the change, at the minimum and then at the saddle, where like atoms are paired by nearness. The saddle needn't lie beside the minimum, so the arrows needn't show a single hop, and an atom's periodic image may be nearer to the guest than the place that is shown.", "unit_cell_ang": [[5.675, 0.0, 0.0], [0.0, 5.675, 0.0], [0.0, 0.0, 5.675]], "supercell_ang": [[0.0, -11.35, 0.0], [-11.35, 0.0, 0.0], [0.0, 0.0, -11.35]], "atoms": ["In 0.00 0.00 0.00 → 0.12 -0.12 -0.12", "Ge 1.47 1.48 -1.48 → 0.83 2.23 -0.83", "Ge -1.43 -1.43 1.43 → -1.39 -1.40 1.39", "Ge -1.23 1.75 -1.75 → -1.39 1.68 -1.82", "Ge 1.74 1.75 1.23 → 1.82 1.68 1.39", "Ge 1.74 -1.23 -1.75 → 1.78 -1.21 -1.79", "Ge 0.22 3.19 -3.19 → 0.21 3.18 -3.22", "Ge 3.19 3.19 -0.22 → 3.22 3.18 -0.21", "Ge 1.69 4.57 -1.69 → 1.75 4.63 -1.75", "Ge 3.19 0.22 -3.19 → 3.13 0.29 -3.13", "Ge 1.69 1.69 -4.57 → 1.67 1.68 -4.53", "Ge 4.57 1.69 -1.69 → 4.53 1.68 -1.68"]}, "run_times": ["r²SCAN single point, in the DFT code, 2 runs (65 atoms): 30 to 36 s each on 16 vCPUs (AMD EPYC).", "HSE06 single point, in the DFT code, 2 runs (65 atoms): 174 to 213 s each on 16 vCPUs (AMD EPYC).", "RPA+ single point on r²SCAN's orbitals, in the DFT code, 2 runs (65 atoms): 2,018 to 2,067 s each on 32 vCPUs (AMD EPYC).", "RPA+ single point on HSE06's orbitals, in the DFT code, 2 runs (65 atoms): 2,553 to 2,625 s each on 32 vCPUs (AMD EPYC)."]}